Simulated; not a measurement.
{"formula": "Cu3TiTe2Se2", "space_group": "Cmm2", "property": "Bader charges", "method": {"name": "r²SCAN, with Bader's analysis of the density", "program": "our DFT code", "known_error": "In our tests on over 100 crystals, our DFT code's and VASP's mean charges of an element differed by 0.01 e in the median, and by about 0.3 e at most, in perchlorates, where our DFT code's match a calculation with all the electrons."}, "notes": ["A Bader charge is not an oxidation state: in a salt it's usually smaller, and in an alloy it also counts how the atoms share the space.", "Our own script averages the atoms' charges, and gives any maximum of the density on a bond between two like atoms of a non-metal or metalloid to those atoms.", "Electrons between the atoms, as in an electride, count as an atom's unless the density has a maximum there.", "The values leave out spin–orbit coupling."], "values": {"mean_charges_e": {"Cu": 0.26, "Ti": 1.52, "Te": -0.41, "Se": -0.74}, "mean_basin_volumes_Å3": {"Cu": 15.7, "Ti": 10.6, "Te": 36.7, "Se": 30.6}}, "structure": {"cell": {"a": 8.253, "b": 7.988, "c": 5.836}, "sites": [["Cu", "2a", 0, 0, 0], ["Cu", "4c", 0.25, 0.25, 0.476], ["Ti", "2a", 0, 0, 0.4974], ["Te", "4d", 0.2614, 0, 0.7585], ["Se", "4e", 0, 0.242, 0.2518]], "relaxed_in": "r²SCAN", "starting_structure": "a guess, made by putting other elements into another crystal's structure, and relaxing or resizing it with learned potentials"}, "ground_state": {"method": "r²SCAN", "program": "our DFT code", "energy_above_hull_meV_per_atom": 18, "magnetic_order": "none"}, "run_times": {"this_property": ["Our DFT code, r²SCAN single point with Bader charges (8 atoms, 432 k-points): 57 s on 4 vCPUs (AMD EPYC)."]}}